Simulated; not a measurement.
{"property": "how strain changes a point defect's energies", "host": "rutile GeO2", "formula": "GeO2", "defect": "As on a site of Ge paired with a vacancy of Ge", "symbol": "As_Ge–v_Ge", "method": "Plane-wave PAW DFT, in a supercell of 144 sites with one k-point away from Γ, Gaussian smearing of 0.01 eV and no symmetry, at 0 K and without vibrations, dispersion or spin–orbit coupling. Each charge starts from its own lowest site, structure and spin, which a search of many sites, rebonded shapes and random moves had found in r²SCAN and HSE06, without strain and with an older build. HSE06 relaxed the atoms to 0.005 eV/Å without strain, and to 0.01 at each strain of the series. DD-r²SCAN, r²SCAN and HSEsol each moved the atoms again, without strain. Each method has its own lattice and elastic constants, and its cutoff's middle is 510 eV in HSE06, 570 eV in DD-r²SCAN, 570 eV in r²SCAN and 570 eV in HSEsol. DD-r²SCAN is a dielectric-dependent global hybrid on r²SCAN, whose 24.9% of exact exchange is the inverse of r²SCAN's optical permittivity. G₀W₀ gives only the slope of the host's gap, on r²SCAN's orbitals and lattice and among 4×4×4 k-points, and warned that its gap or screening isn't converged. Each relaxed cell was searched for lower electronic states, with an open shell's net spin held. A strained one starts from the unstrained structure and magnetic order, so another form may come lower under strain. Dipoles come from the stress less the perfect supercell's, averaged over the defect's own symmetry. Charged formation energies have Kumagai and Oba's correction, with r²SCAN's static permittivity and its slope in the strain. Their dipoles take the band edge's own slope, in place of the program's estimated offset.", "known_error": "Against measurements, and as a share of their mean size, HSE06 missed the volumes of 12 dopants in Si, Ge, GaAs and diamond by 20% on average, the pressure shifts of 16 levels in Si, Ge, GaAs and InP by 19%, and the traceless dipoles of 6 defects in Si and diamond by 26%, with every clear sign right. Most of those levels' shifts are largely the band's own. No other host was checked, and so no oxide or nitride.", "definitions": "Strain and stress are positive in tension. The conventional cell's a lies along x and its b in the plane of x and y, and tensors are listed as xx, yy, zz, yz, xz and xy. The elastic dipole is minus the formation energy's slope in the strain, with the atoms' chemical potentials fixed. The relaxation volume is that energy's slope in the pressure, where 1 Å³ is 6.24 meV/GPa. It's the crystal's change of volume at a fixed number of sites. An atom's listed neighbours are only its nearest, and may leave out bonds that are over about a tenth longer. So these volumes and the series leave out the new site that a vacancy's atom may take elsewhere, which its formation volume and enthalpy would include. A charged defect's values depend on where its electrons go, and have the Fermi level tied to the valence band's top unless they name the conduction band. Where a strain splits either edge, dipoles and slopes take its mean, while the series takes the highest valence state and the lowest conduction one. Under biaxial strain the crystal is a film on the named plane with a free face, and under uniaxial stress a bar along the named direction with free sides, both by linear elasticity. Slopes are for the printed orientation under each equivalent plane or direction. The series takes at each sign the one that lowers the energy most, as if the defect could turn. Each charge is oriented and turned by itself, so the difference of two charges' printed slopes needn't be a level's. The values hold only for the printed form and its copies under the host's symmetry. Any form on an unlike site or along an unlike bond wasn't strained, though it can lie close in energy and have slopes of the other sign.", "notes": ["By the search it can also take the charge 0 and +1, at which it wasn't strained.", "All the methods share a supercell and k-point that needn't have the host's symmetry. Where an unpaired electron has nearly equal orbitals to choose from, that can pick one or turn the dipole.", "r²SCAN has no value for the charge -2, since its spin was shared out differently."], "host_crystal": {"space_group": "P4_2/mnm", "a_b_c_Å": {"HSE06": [4.408, 4.408, 2.861], "DD-r²SCAN": [4.369, 4.369, 2.844], "r²SCAN": [4.412, 4.412, 2.87], "HSEsol": [4.372, 4.372, 2.849]}, "volume_per_atom_Å3": {"HSE06": 9.27, "DD-r²SCAN": 9.05, "r²SCAN": 9.31, "HSEsol": 9.08}, "bulk_modulus_GPa": {"HSE06": 244, "DD-r²SCAN": 274, "r²SCAN": 241, "HSEsol": 263}, "elastic_constants_in_HSE06_GPa": {"C11": 330, "C12": 179, "C13": 183, "C33": 603, "C44": 158, "C66": 261}, "band_gap_eV": {"HSE06": 3.85, "DD-r²SCAN": 5.43, "r²SCAN": 2.5, "HSEsol": 4.06}, "gap_under_pressure_meV_per_GPa": {"HSE06": 52.8, "DD-r²SCAN": 52.1, "r²SCAN": 51.4, "HSEsol": 51.9, "G₀W₀": 64.3}, "dipole_to_add_per_unit_charge_for_the_conduction_band_in_HSE06_eV": [11.6, 11.6, 20.1, 0.0, 0.0, 0.0]}, "states": [{"charge": -2, "net_spin_μB": 1, "structure_in_HSE06": {"point_group_within_0.04_Å": "1", "in_words": "One As has 2 O at 1.71 Å and 4 O at 1.89 to 1.93 Å, and lies on a site of Ge, which in the perfect crystal has 6 neighbours at a mean 1.88 Å. A site of Ge, which in the perfect crystal has 6 neighbours at a mean 1.88 Å, is empty, with 6 O at 1.98 to 2.03 Å from its middle. The largest moments, in μB, are 0.82 on O.", "nearest_atoms_Å": ["As 0.00 0.00 -1.36", "O -0.89 -0.88 -0.19", "O 0.88 0.87 -0.19", "O -1.33 1.34 -1.49", "O 1.34 -1.33 -1.49", "O -0.83 -0.84 -2.88", "O 0.84 0.83 -2.88", "O 0.91 0.90 2.88", "O 1.39 -1.43 1.39", "O -1.41 1.42 1.36", "O -1.01 -0.83 2.91"]}, "Bader_charges_and_volumes_in_HSE06": "As +2.99 e and 5.8 Å³; the perfect host's Ge +2.64 e and 5.9 Å³; the perfect host's O -1.32 e and 11.0 Å³", "elastic_dipole_eV": {"HSE06": [7.8, 9.3, 1.6, 0.8, 2.3, 0.0], "DD-r²SCAN": [7.9, 9.5, 0.8, 0.8, 2.4, 0.6], "HSEsol": [7.3, 9.0, 0.6, 0.8, 2.4, 0.0]}, "relaxation_volume_Å3": {"HSE06": 5.0, "DD-r²SCAN": 4.3, "HSEsol": 4.2}, "relaxation_volume_with_the_Fermi_level_at_the_conduction_band_Å3": {"HSE06": -11.9, "DD-r²SCAN": -12.4, "HSEsol": -12.4}, "slopes_of_the_formation_energy": {"meV_per_%_of_biaxial_strain": {"(0 0 1)": {"HSE06": -162, "DD-r²SCAN": -169, "HSEsol": -159}}, "meV_per_%_of_strain_under_uniaxial_stress": {"[1 0 0]": {"HSE06": -33, "DD-r²SCAN": -32, "HSEsol": -29}, "[0 1 0]": {"HSE06": -56, "DD-r²SCAN": -56, "HSEsol": -54}}}}, {"charge": -3, "net_spin_μB": 0, "structure_in_HSE06": {"point_group_within_0.1_Å": "mm2", "in_words": "One As has 2 O at 1.71 Å and 4 O at 1.89 to 1.93 Å, and lies 0.15 Å from a site of Ge, which in the perfect crystal has 6 neighbours at a mean 1.88 Å. A site of Ge, which in the perfect crystal has 6 neighbours at a mean 1.88 Å, is empty, with 6 O at 1.99 to 2.00 Å from its middle.", "nearest_atoms_Å": ["As 0.00 0.00 -1.36", "O -0.88 -0.88 -0.20", "O 0.88 0.88 -0.20", "O -1.33 1.33 -1.49", "O 1.33 -1.33 -1.49", "O -0.84 -0.84 -2.89", "O 0.84 0.84 -2.89", "O 0.91 0.91 2.88", "O -1.42 1.42 1.36", "O 1.42 -1.42 1.36", "O -0.91 -0.91 2.88"]}, "Bader_charges_and_volumes_in_HSE06": "As +2.99 e and 5.8 Å³", "elastic_dipole_eV": {"HSE06": [10.9, 10.9, 4.1, 0.0, 0.0, -2.4], "DD-r²SCAN": [11.0, 11.0, 3.3, 0.0, 0.0, -2.0], "r²SCAN": [10.6, 10.6, 3.8, 0.0, 0.0, -2.5], "HSEsol": [10.5, 10.5, 2.9, 0.0, 0.0, -2.1]}, "relaxation_volume_Å3": {"HSE06": 6.5, "DD-r²SCAN": 5.7, "r²SCAN": 6.4, "HSEsol": 5.7}, "relaxation_volume_with_the_Fermi_level_at_the_conduction_band_Å3": {"HSE06": -18.9, "DD-r²SCAN": -19.4, "r²SCAN": -18.3, "HSEsol": -19.3}, "slopes_of_the_formation_energy": {"meV_per_%_of_biaxial_strain": {"(0 0 1)": {"HSE06": -192, "DD-r²SCAN": -199, "r²SCAN": -189, "HSEsol": -193}}, "meV_per_%_of_strain_under_uniaxial_stress": {"[1 0 0], [0 1 0]": {"HSE06": -53, "DD-r²SCAN": -52, "r²SCAN": -50, "HSEsol": -50}}}}], "levels": [{"transition": "(-2/-3)", "above_the_valence_band_eV": {"HSE06": 1.76, "DD-r²SCAN": 2.51, "HSEsol": 1.71}, "growth_of_its_distance_from_the_valence_band_meV_per_GPa": {"HSE06": 9, "DD-r²SCAN": 9, "HSEsol": 9}, "growth_of_its_distance_from_the_conduction_band_meV_per_GPa": {"HSE06": 43, "DD-r²SCAN": 44, "HSEsol": 43}}], "agreement_of_the_methods": "Each of the defect's volumes and slopes has 3 to 4 methods. Of the 11 that aren't close to zero, they agree on every sign, and their range is a median 5% of the largest size. They agree on the order of the charges' volumes.", "series_in_HSE06": {"hydrostatic_pressure": {"volume_change_%": [-1.5, 0.0, 1.5], "pressure_GPa": [3.84, 0.0, -3.49], "band_gap_eV": [4.052, 3.854, 3.665], "charge_-2": {"change_in_formation_energy_meV": [103, 0, -119], "mean_distance_from_As_to_its_4_nearest_O_Å": [1.79, 1.8, 1.81], "mean_distance_from_an_empty_site_of_Ge_to_its_neighbours_Å": [1.976, 1.997, 2.017]}, "charge_-3": {"change_in_formation_energy_meV": [136, 0, -151], "mean_distance_from_As_to_its_4_nearest_O_Å": [1.788, 1.798, 1.808], "mean_distance_from_an_empty_site_of_Ge_to_its_neighbours_Å": [1.978, 1.998, 2.017]}, "(-2/-3)_above_the_valence_band_eV": [1.794, 1.76, 1.729]}, "biaxial_strain_on_(0 0 1)": {"strain_%": [-2.0, -1.0, 0.0, 1.0, 2.0], "stress_GPa": [-8.97, -4.23, 0.0, 3.73, 6.98], "volume_change_per_unit_strain": 1.39, "band_gap_eV": [4.126, 3.977, 3.854, 3.756, 3.685], "rise_of_the_valence_top_beyond_its_mean_slope_meV": [-15, -4, 0, -4, -15], "charge_-2": {"change_in_formation_energy_meV": [292, 155, 0, -168, -349], "mean_distance_from_As_to_its_4_nearest_O_Å": [1.776, 1.787, 1.8, 1.813, 1.827], "mean_distance_from_an_empty_site_of_Ge_to_its_neighbours_Å": [1.968, 1.982, 1.997, 2.01, 2.021]}, "charge_-3": {"change_in_formation_energy_meV": [359, 187, 0, -197, -405], "mean_distance_from_As_to_its_4_nearest_O_Å": [1.774, 1.785, 1.798, 1.811, 1.825], "mean_distance_from_an_empty_site_of_Ge_to_its_neighbours_Å": [1.969, 1.984, 1.998, 2.01, 2.021]}, "(-2/-3)_above_the_valence_band_eV": [1.827, 1.793, 1.76, 1.731, 1.704]}, "uniaxial_stress_along_[1 0 0]_unless_another_is_named": {"strain_%": [-1.0, 0.0, 1.0], "stress_GPa": [-2.19, 0.0, 2.19], "volume_change_per_unit_strain": 0.38, "band_gap_eV": [3.891, 3.854, 3.829], "rise_of_the_valence_top_beyond_its_mean_slope_meV": [-7, 0, -6], "charge_-2": {"direction": ["[1 0 0]", null, "[0 1 0]"], "change_in_formation_energy_meV": [43, 0, -47], "mean_distance_from_As_to_its_4_nearest_O_Å": [1.797, 1.8, 1.803], "mean_distance_from_an_empty_site_of_Ge_to_its_neighbours_Å": [1.994, 1.997, 2.001]}, "charge_-3": {"change_in_formation_energy_meV": [70, 0, -38], "mean_distance_from_As_to_its_4_nearest_O_Å": [1.794, 1.798, 1.801], "mean_distance_from_an_empty_site_of_Ge_to_its_neighbours_Å": [1.994, 1.998, 2.001]}, "(-2/-3)_above_the_valence_band_eV": [1.788, 1.76, 1.769]}}, "run_times": ["HSE06 relaxation and search for lower states of the perfect supercell, in the DFT code (144 atoms): 21 s on one H200.", "HSE06 relaxation and search for lower states, in the DFT code, 2 runs (143 atoms): 23 to 51 s each on one H200.", "HSE06 relaxations and searches for lower states under strain of the perfect supercell, in the DFT code, 3 runs (144 atoms): 35 to 42 s each on one H200.", "HSE06 relaxations and searches for lower states under strain of the perfect supercell, in the DFT code (144 atoms): 75 s on one H100.", "HSE06 relaxations and searches for lower states under strain, in the DFT code, 2 runs (143 atoms): 135 to 226 s each on one H200.", "DD-r²SCAN relaxation and search for lower states of the perfect supercell, in the DFT code (144 atoms): 28 s on one H200.", "DD-r²SCAN relaxation and search for lower states, in the DFT code, 2 runs (143 atoms): 33 to 42 s each on one H200.", "r²SCAN relaxation and search for lower states of the perfect supercell, in the DFT code (144 atoms): 155 s on 8 vCPUs (Intel Xeon).", "r²SCAN relaxation and search for lower states, in the DFT code, 2 runs (143 atoms): 89 to 673 s each on 8 vCPUs (AMD EPYC, Intel Xeon).", "HSEsol relaxation and search for lower states of the perfect supercell, in the DFT code (144 atoms): 31 s on one H200.", "HSEsol relaxation and search for lower states, in the DFT code, 2 runs (143 atoms): 33 to 47 s each on one H200."]}